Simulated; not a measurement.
{"material": "P-4m2 AlInP₂(112) [zincblende (110)] on Cmc2₁ Ag₅SbS₄(010)", "family": "junctions of semiconductors and insulators", "design": {"substrate": "Ag5SbS4", "film": "AlInP2", "fit": 1}, "method": "One abrupt interface between two stoichiometric slabs in vacuum, at 0 K, with the film strained to the substrate. Indices are on the axes of each space group's standard setting. Each crystal was relaxed beforehand in r²SCAN+rVV10 in VASP. The learned potential PET-MAD ranked its faces and endings, and with D3 chose the arrangement, and but for magnetic metals and some other magnets set the film's thinning and inner displacements and each slab's far face, which DFT holds as they are. r²SCAN+rVV10 in our DFT code (PAW, 480 eV, dipole correction) relaxed up to 6 Å on each side of the interface, and the same atoms of each slab alone, for up to three pairs of endings. The values are those of the pair with the highest work of separation less the cost of its two cuts, which is the potential's less what the bare slabs gain in DFT. Band edges are those of the unstrained bulk crystals in HSE06, plus any spin–orbit shift from r²SCAN in VASP, lined up by the atoms' potentials in each slab's middle, and followed to the interface along any field there.", "check_against_measurements": {"summary": "The valence offsets were compared with published measurements on 103 pairs, whatever face was measured, and the conduction offsets on 40, many of them derived from measured gaps. They were 0.91 and 0.93 eV off (root mean square). Half of the valence offsets were within 0.38 eV, but 19 missed by over 1 eV, and the worst by 3.9 eV. Sorted afterwards, those with a face that is said to be made neutral by a partly filled plane, or with a warning of a field, did no better than predicting no change, and those with a gap of over 6 eV were about 1.2 eV off. The work and the dipole are unchecked. About a fifth of the library was added after this comparison: most of its magnets, ordered alloys and semimetals, every crystal of over 24 atoms, and those with Pr, Nd or a noble gas.", "properties": {"valence offset": {"bar": "missed, with a mean error in a change of 0.92 eV, against a bar of 0.35 and 1.76 for predicting no change", "least_change_taken_as_resolved": "0.95 eV"}, "conduction offset": {"bar": "missed, with a mean error in a change of 0.70 eV, against a bar of 0.35 and 1.42 for predicting no change", "least_change_taken_as_resolved": "0.95 eV"}}}, "warnings": ["AlInP₂ is a small ordered cell, which stands for a crystal whose mixed atoms are usually disordered. Its gap and band edges may differ from a random one's by a few tenths of an eV.", "Nothing tests how far the two crystals would react in time, or whether this interface could be grown. Other faces, endings or oxygen contents can give very different values."], "caution": "Some of these results are doubtful; see the notes after them.", "substrate": {"formula": "Ag5SbS4", "space_group": "Cmc2_1", "lattice_lengths_A": [7.787, 12.319, 8.581], "face": "(010)", "cells_in_the_ending": 1, "outer_planes_before_relaxing": "S₂, Sb at 0.8 Å, Ag₃ at 1.3 Å, Ag₂ at 2.1 Å", "on_the_relaxed_bare_face": "each element's outermost atom lies at a depth of 0.0 Å for S, 0.7 Å for Sb and 1.2 Å for Ag", "hse06_gap_eV": 1.48, "r2scan_rvv10_gap_without_spin_orbit_coupling_eV": 1.01, "spin_orbit_coupling_included": true, "bare_ionisation_energy_eV": 6.3, "bare_electron_affinity_eV": 4.82}, "film": {"formula": "AlInP2", "space_group": "P-4m2", "lattice_lengths_A": [4.0, 4.0, 5.688], "face": "(112)", "cells_in_the_ending": 1, "outer_planes_before_relaxing": "AlInP₂, AlInP₂ at 2.1 Å", "on_the_relaxed_bare_face": "each element's outermost atom lies at a depth of 0.0 Å for P, 0.7 Å for In and 0.8 Å for Al", "note": "The lattice lengths are the unstrained crystal's, and the bare levels the strained film's.", "hse06_gap_eV": 2.19, "r2scan_rvv10_gap_without_spin_orbit_coupling_eV": 1.84, "spin_orbit_coupling_included": true, "bare_ionisation_energy_eV": 5.8, "bare_electron_affinity_eV": 3.61}, "fit": "3 cells of AlInP₂(112) on 2 of Ag₅SbS₄(010), with [11-1] along [100], in 133.6 Å² and 268 atoms; the film is strained by +1.1% and −2.9% in the plane and +0.3% along its normal", "values": {"valence_offset_eV": -0.02, "conduction_offset_eV": 0.68, "work_of_separation_J_per_m2": 0.85, "shortest_distance_across_A": 2.3, "interface_dipole_eV": -0.52, "alignment": "between types I and II, as the two valence edges are nearly level"}, "standard_errors": {}, "definitions": {"valence_offset_eV": "The film's valence edge less the substrate's.", "conduction_offset_eV": "The film's conduction edge less the substrate's.", "work_of_separation_J_per_m2": "The energy to part the interface into two relaxed slabs, with the film still strained.", "shortest_distance_across_A": "The shortest distance between an atom of the substrate and one of the film.", "interface_dipole_eV": "How far joining raises the film's levels against the substrate's, from where a common vacuum level puts them."}, "search": ["the learned potential PET-MAD, with D3's dispersion, relaxed 32 placings, and has a work of separation of 0.88 J/m² for this one", "Ag₅SbS₄ ends, before relaxing and in one cell of its face, in S₂, Sb at 0.8 Å, Ag₃ at 1.3 Å, Ag₂ at 2.1 Å", "AlInP₂ ends, before relaxing and in one cell of its face, in AlInP₂, AlInP₂ at 2.1 Å", "AlInP₂'s indices are on its ordered cell's axes, and its (112) is the (110) face of its parent zincblende"], "other_endings": [], "bonding": "shortest distance across 2.30 Å (Al–S, the film's atom first); contacts within 1.17 times their covalent radii and 0.7 Å of both atoms' shortest: Al–S 1.5 per nm² at 2.30 Å, P–Ag 4.5 per nm² at 2.39–2.93 Å, In–S 1.5 per nm² at 2.54–2.58 Å", "structure": {"cell_A": [[7.787, 0.0, 0.0], [0.0, 17.162, 0.0], [0.0, 0.0, 56.0]], "symbols": "S S Sb Ag Ag Ag Ag Ag S S S S Ag Ag Ag Ag Ag Sb S S S S Sb Ag Ag Ag Ag Ag S S S S Ag Ag Ag Ag Ag Sb S S S S Sb Ag Ag Ag Ag Ag S S S S Ag Ag Ag Ag Ag Sb S S S S Sb Ag Ag Ag Ag Ag S S S S Ag Ag Ag Ag Ag Sb S S S S Sb Ag Ag Ag Ag Ag S S S S Ag Ag Ag Ag Ag Sb S S S S Sb Ag Ag Ag Ag Ag S S S S Ag Ag Ag Ag Ag Sb S S S S Sb Ag Ag Ag Ag Ag S S S S Ag Ag Ag Ag Ag Sb S S S S Sb Ag Ag Ag Ag Ag S S S S Ag Ag Ag Ag Ag Sb S S P In Al P P In Al P P In Al P P In Al P P In Al P P In Al P P In Al P P In Al P P In Al P P In Al P P In Al P P In Al P P In Al P P In Al P P In Al P P In Al P P In Al P P In Al P P In Al P P In Al P P In Al P P In Al P P In Al P P In Al P P In Al P P In Al P P In Al P", "substrate_atoms": 160, "positions_from_the_learned_potential_A": [[1.81, 5.19, 6.78], [5.96, 5.19, 6.79], [7.78, 3.81, 7.52], [3.88, 4.4, 7.98], [1.42, 7.13, 8.22], [6.36, 7.13, 8.22], [2.39, 1.2, 9.36], [5.39, 1.19, 9.36], [3.89, 7.45, 9.37], [7.79, 0.29, 9.42], [7.78, 4.6, 9.93], [3.89, 3.06, 10.06], [5.35, 5.65, 10.47], [2.44, 5.65, 10.46], [6.37, 3.01, 11.33], [1.41, 3.01, 11.33], [3.89, 8.3, 11.73], [7.79, 7.98, 11.81], [5.98, 0.87, 12.61], [1.81, 0.87, 12.61], [5.7, 5.16, 13.01], [2.09, 5.16, 13.01], [3.89, 3.68, 13.78], [0.0, 4.24, 14.1], [5.31, 7.24, 14.37], [2.47, 7.24, 14.37], [6.3, 1.4, 15.12], [1.48, 1.4, 15.12], [0.0, 7.35, 15.5], [3.89, 0.31, 15.7], [3.89, 4.6, 16.08], [0.0, 3.06, 16.28], [1.48, 5.69, 16.65], [6.3, 5.69, 16.65], [2.47, 2.94, 17.41], [5.31, 2.94, 17.41], [0.0, 8.53, 17.67], [3.89, 7.97, 18.0], [2.09, 0.87, 18.77], [5.7, 0.87, 18.77], [1.81, 5.16, 19.16], [5.98, 5.16, 19.16], [0.0, 3.68, 19.94], [3.89, 4.24, 20.26], [1.42, 7.24, 20.52], [6.37, 7.24, 20.52], [2.41, 1.4, 21.28], [5.38, 1.4, 21.28], [3.89, 7.35, 21.66], [0.0, 0.31, 21.86], [0.0, 4.6, 22.24], [3.89, 3.06, 22.44], [5.38, 5.69, 22.81], [2.41, 5.69, 22.81], [6.37, 2.94, 23.57], [1.42, 2.94, 23.57], [3.89, 8.53, 23.83], [0.0, 7.97, 24.16], [5.98, 0.87, 24.93], [1.81, 0.87, 24.93], [5.7, 5.16, 25.32], [2.09, 5.16, 25.32], [3.88, 3.68, 26.15], [0.02, 3.95, 26.24], [5.06, 7.31, 26.41], [2.23, 7.27, 26.79], [6.14, 1.54, 27.48], [1.27, 1.14, 27.61], [7.71, 7.19, 28.13], [3.88, 0.4, 28.14], [3.82, 4.36, 28.59], [7.73, 3.02, 28.64], [1.45, 5.22, 28.65], [5.96, 5.55, 28.56], [0.61, 1.39, 30.44], [3.73, 2.37, 30.18], [0.06, 7.54, 30.48], [3.8, 8.36, 30.15], [2.18, 16.61, 31.17], [5.86, 16.96, 31.16], [1.81, 13.77, 6.78], [5.96, 13.77, 6.79], [7.78, 12.39, 7.52], [3.88, 12.98, 7.98], [1.42, 15.71, 8.22], [6.36, 15.71, 8.22], [2.39, 9.78, 9.36], [5.39, 9.77, 9.36], [3.89, 16.03, 9.37], [7.79, 8.87, 9.42], [7.78, 13.18, 9.93], [3.89, 11.64, 10.06], [5.35, 14.24, 10.47], [2.44, 14.23, 10.46], [6.37, 11.59, 11.33], [1.41, 11.59, 11.33], [3.89, 16.88, 11.73], [7.79, 16.56, 11.81], [5.98, 9.45, 12.61], [1.81, 9.45, 12.61], [5.7, 13.74, 13.01], [2.09, 13.74, 13.01], [3.89, 12.26, 13.78], [0.0, 12.82, 14.1], [5.31, 15.82, 14.37], [2.47, 15.82, 14.37], [6.3, 9.98, 15.12], [1.48, 9.98, 15.12], [0.0, 15.93, 15.5], [3.89, 8.89, 15.7], [3.89, 13.18, 16.08], [0.0, 11.64, 16.28], [1.48, 14.27, 16.65], [6.3, 14.27, 16.65], [2.47, 11.53, 17.41], [5.31, 11.53, 17.41], [0.0, 17.11, 17.67], [3.89, 16.55, 18.0], [2.09, 9.45, 18.77], [5.7, 9.45, 18.77], [1.81, 13.74, 19.16], [5.98, 13.74, 19.16], [0.0, 12.26, 19.94], [3.89, 12.82, 20.26], [1.42, 15.82, 20.52], [6.37, 15.82, 20.52], [2.41, 9.98, 21.28], [5.38, 9.98, 21.28], [3.89, 15.93, 21.66], [0.0, 8.89, 21.86], [0.0, 13.18, 22.24], [3.89, 11.64, 22.44], [5.38, 14.27, 22.81], [2.41, 14.27, 22.81], [6.37, 11.53, 23.57], [1.42, 11.53, 23.57], [3.89, 17.11, 23.83], [0.0, 16.55, 24.16], [5.98, 9.45, 24.93], [1.81, 9.45, 24.93], [5.7, 13.74, 25.32], [2.09, 13.74, 25.32], [3.9, 12.18, 25.99], [0.01, 12.59, 26.05], [5.43, 15.94, 26.61], [2.57, 15.93, 26.52], [6.46, 9.5, 27.78], [1.6, 10.25, 27.41], [0.04, 15.85, 27.79], [3.81, 9.06, 27.74], [3.86, 12.84, 28.37], [7.65, 11.64, 28.36], [1.62, 13.94, 28.36], [6.19, 13.86, 28.43], [0.23, 12.49, 30.6], [3.87, 12.01, 30.89], [0.01, 15.41, 30.29], [4.15, 15.79, 29.85], [2.08, 10.05, 30.82], [5.59, 9.99, 30.59], [3.8, 2.24, 49.22], [5.87, 14.82, 48.49], [1.91, 3.31, 48.47], [0.09, 2.03, 49.04], [1.86, 16.58, 47.0], [3.89, 0.91, 47.04], [0.01, 0.88, 46.97], [5.92, 16.61, 46.78], [7.71, 2.28, 45.02], [1.97, 15.19, 44.88], [5.84, 15.17, 44.87], [3.99, 2.25, 44.84], [5.76, 16.6, 42.99], [0.02, 0.91, 42.9], [3.9, 0.89, 42.89], [2.05, 16.59, 42.8], [3.83, 2.3, 40.98], [5.87, 15.21, 40.89], [1.97, 15.19, 40.88], [0.11, 2.29, 40.79], [1.89, 16.6, 38.97], [3.93, 0.91, 38.88], [0.03, 0.89, 38.87], [5.96, 16.59, 38.78], [7.73, 2.23, 36.93], [1.98, 15.2, 36.88], [5.89, 15.18, 36.87], [4.02, 2.24, 36.71], [5.82, 16.6, 34.96], [0.06, 0.9, 34.75], [3.94, 0.84, 34.74], [2.08, 16.58, 34.75], [3.82, 2.22, 32.69], [5.86, 15.11, 32.93], [2.1, 15.1, 32.89], [0.14, 2.44, 32.66], [3.8, 7.96, 49.22], [5.87, 3.38, 48.49], [1.91, 9.03, 48.47], [0.09, 7.75, 49.04], [1.86, 5.14, 47.0], [3.89, 6.63, 47.04], [0.01, 6.6, 46.97], [5.92, 5.17, 46.78], [7.71, 8.0, 45.02], [1.97, 3.75, 44.88], [5.84, 3.73, 44.87], [3.99, 7.97, 44.84], [5.76, 5.16, 42.99], [0.02, 6.63, 42.9], [3.9, 6.61, 42.89], [2.05, 5.15, 42.8], [3.83, 8.02, 40.98], [5.87, 3.77, 40.89], [1.97, 3.75, 40.88], [0.11, 8.01, 40.79], [1.89, 5.16, 38.97], [3.93, 6.63, 38.88], [0.03, 6.61, 38.87], [5.96, 5.15, 38.78], [7.74, 8.03, 36.97], [1.98, 3.69, 36.96], [5.88, 3.68, 36.93], [4.02, 8.07, 36.83], [5.79, 5.17, 35.11], [0.03, 6.62, 34.88], [3.94, 6.61, 34.98], [2.08, 5.18, 34.94], [3.82, 7.73, 33.0], [5.81, 3.55, 33.27], [2.04, 3.51, 33.38], [0.12, 7.96, 32.82], [3.8, 13.68, 49.22], [5.87, 9.1, 48.49], [1.91, 14.76, 48.47], [0.09, 13.47, 49.04], [1.86, 10.86, 47.0], [3.89, 12.35, 47.04], [0.01, 12.32, 46.97], [5.92, 10.89, 46.78], [7.71, 13.72, 45.02], [1.97, 9.47, 44.88], [5.84, 9.45, 44.87], [3.99, 13.69, 44.84], [5.76, 10.88, 42.99], [0.02, 12.35, 42.9], [3.9, 12.33, 42.89], [2.05, 10.87, 42.8], [3.83, 13.74, 40.98], [5.87, 9.49, 40.89], [1.97, 9.47, 40.88], [0.11, 13.73, 40.79], [1.89, 10.88, 38.97], [3.93, 12.35, 38.88], [0.03, 12.33, 38.87], [5.96, 10.87, 38.78], [7.74, 13.71, 36.91], [1.98, 9.54, 36.83], [5.89, 9.5, 36.85], [4.02, 13.74, 36.74], [5.79, 10.9, 34.92], [0.05, 12.34, 34.74], [3.95, 12.36, 34.77], [2.1, 10.89, 34.7], [3.88, 13.59, 32.74], [5.79, 9.26, 33.0], [2.05, 9.24, 32.97], [0.18, 13.78, 32.63]], "relaxed_positions_A": [[1.81, 5.19, 6.78], [5.96, 5.19, 6.79], [7.78, 3.81, 7.52], [3.88, 4.4, 7.98], [1.42, 7.13, 8.22], [6.36, 7.13, 8.22], [2.39, 1.2, 9.36], [5.39, 1.19, 9.36], [3.89, 7.45, 9.37], [7.79, 0.29, 9.42], [7.78, 4.6, 9.93], [3.89, 3.06, 10.06], [5.35, 5.65, 10.47], [2.44, 5.65, 10.46], [6.37, 3.01, 11.33], [1.41, 3.01, 11.33], [3.89, 8.3, 11.73], [7.79, 7.98, 11.81], [5.98, 0.87, 12.61], [1.81, 0.87, 12.61], [5.7, 5.16, 13.01], [2.09, 5.16, 13.01], [3.89, 3.68, 13.78], [0.0, 4.24, 14.1], [5.31, 7.24, 14.37], [2.47, 7.24, 14.37], [6.3, 1.4, 15.12], [1.48, 1.4, 15.12], [0.0, 7.35, 15.5], [3.89, 0.31, 15.7], [3.89, 4.6, 16.08], [0.0, 3.06, 16.28], [1.48, 5.69, 16.65], [6.3, 5.69, 16.65], [2.47, 2.94, 17.41], [5.31, 2.94, 17.41], [0.0, 8.53, 17.67], [3.89, 7.97, 18.0], [2.09, 0.87, 18.77], [5.7, 0.87, 18.77], [1.81, 5.16, 19.16], [5.98, 5.16, 19.16], [0.0, 3.68, 19.94], [3.89, 4.24, 20.26], [1.42, 7.24, 20.52], [6.37, 7.24, 20.52], [2.41, 1.4, 21.28], [5.38, 1.4, 21.28], [3.89, 7.35, 21.66], [0.0, 0.31, 21.86], [0.0, 4.6, 22.24], [3.89, 3.06, 22.44], [5.38, 5.69, 22.81], [2.41, 5.69, 22.81], [6.37, 2.94, 23.57], [1.42, 2.94, 23.57], [3.89, 8.53, 23.83], [0.0, 7.97, 24.16], [5.98, 0.87, 24.93], [1.81, 0.87, 24.93], [5.7, 5.16, 25.32], [2.09, 5.16, 25.32], [3.88, 3.68, 26.15], [0.02, 3.96, 26.26], [5.05, 7.31, 26.42], [2.23, 7.28, 26.79], [6.14, 1.52, 27.5], [1.3, 1.17, 27.61], [7.7, 7.17, 28.12], [3.88, 0.35, 28.13], [3.81, 4.35, 28.58], [7.73, 3.03, 28.64], [1.46, 5.25, 28.68], [5.94, 5.57, 28.58], [0.65, 1.39, 30.44], [3.71, 2.36, 30.18], [0.08, 7.44, 30.48], [3.78, 8.35, 30.16], [2.18, 16.6, 31.16], [5.88, 16.96, 31.15], [1.81, 13.77, 6.78], [5.96, 13.77, 6.79], [7.78, 12.39, 7.52], [3.88, 12.98, 7.98], [1.42, 15.71, 8.22], [6.36, 15.71, 8.22], [2.39, 9.78, 9.36], [5.39, 9.77, 9.36], [3.89, 16.03, 9.37], [7.79, 8.87, 9.42], [7.78, 13.18, 9.93], [3.89, 11.64, 10.06], [5.35, 14.24, 10.47], [2.44, 14.23, 10.46], [6.37, 11.59, 11.33], [1.41, 11.59, 11.33], [3.89, 16.88, 11.73], [7.79, 16.56, 11.81], [5.98, 9.45, 12.61], [1.81, 9.45, 12.61], [5.7, 13.74, 13.01], [2.09, 13.74, 13.01], [3.89, 12.26, 13.78], [0.0, 12.82, 14.1], [5.31, 15.82, 14.37], [2.47, 15.82, 14.37], [6.3, 9.98, 15.12], [1.48, 9.98, 15.12], [0.0, 15.93, 15.5], [3.89, 8.89, 15.7], [3.89, 13.18, 16.08], [0.0, 11.64, 16.28], [1.48, 14.27, 16.65], [6.3, 14.27, 16.65], [2.47, 11.53, 17.41], [5.31, 11.53, 17.41], [0.0, 17.11, 17.67], [3.89, 16.55, 18.0], [2.09, 9.45, 18.77], [5.7, 9.45, 18.77], [1.81, 13.74, 19.16], [5.98, 13.74, 19.16], [0.0, 12.26, 19.94], [3.89, 12.82, 20.26], [1.42, 15.82, 20.52], [6.37, 15.82, 20.52], [2.41, 9.98, 21.28], [5.38, 9.98, 21.28], [3.89, 15.93, 21.66], [0.0, 8.89, 21.86], [0.0, 13.18, 22.24], [3.89, 11.64, 22.44], [5.38, 14.27, 22.81], [2.41, 14.27, 22.81], [6.37, 11.53, 23.57], [1.42, 11.53, 23.57], [3.89, 17.11, 23.83], [0.0, 16.55, 24.16], [5.98, 9.45, 24.93], [1.81, 9.45, 24.93], [5.7, 13.74, 25.32], [2.09, 13.74, 25.32], [3.9, 12.18, 25.99], [0.02, 12.61, 26.07], [5.43, 15.93, 26.6], [2.58, 15.92, 26.52], [6.48, 9.47, 27.82], [1.6, 10.24, 27.45], [0.04, 15.86, 27.75], [3.82, 9.07, 27.73], [3.87, 12.85, 28.36], [7.62, 11.64, 28.36], [1.62, 13.94, 28.4], [6.2, 13.88, 28.46], [0.19, 12.51, 30.61], [3.88, 12.01, 30.9], [0.04, 15.45, 30.25], [4.16, 15.76, 29.88], [2.08, 10.05, 30.82], [5.59, 9.97, 30.59], [3.81, 2.24, 49.25], [5.88, 14.82, 48.52], [1.92, 3.32, 48.5], [0.09, 2.03, 49.06], [1.87, 16.58, 47.03], [3.89, 0.91, 47.06], [0.01, 0.88, 47.0], [5.93, 16.62, 46.8], [7.72, 2.28, 45.05], [1.97, 15.19, 44.91], [5.85, 15.17, 44.9], [3.99, 2.25, 44.87], [5.77, 16.61, 43.02], [0.02, 0.91, 42.93], [3.91, 0.89, 42.92], [2.05, 16.6, 42.83], [3.83, 2.31, 41.01], [5.87, 15.21, 40.92], [1.97, 15.19, 40.91], [0.12, 2.29, 40.82], [1.9, 16.61, 39.0], [3.94, 0.91, 38.9], [0.04, 0.89, 38.9], [5.97, 16.6, 38.81], [7.73, 2.24, 36.95], [1.98, 15.2, 36.9], [5.89, 15.18, 36.89], [4.02, 2.24, 36.74], [5.81, 16.61, 34.97], [0.06, 0.91, 34.76], [3.94, 0.86, 34.75], [2.08, 16.59, 34.77], [3.82, 2.24, 32.69], [5.86, 15.12, 32.95], [2.09, 15.1, 32.91], [0.16, 2.45, 32.66], [3.81, 7.97, 49.25], [5.88, 3.38, 48.52], [1.92, 9.04, 48.5], [0.09, 7.75, 49.06], [1.87, 5.14, 47.03], [3.89, 6.63, 47.06], [0.01, 6.6, 47.0], [5.93, 5.17, 46.8], [7.72, 8.01, 45.05], [1.97, 3.75, 44.91], [5.85, 3.73, 44.9], [3.99, 7.98, 44.87], [5.77, 5.17, 43.02], [0.02, 6.63, 42.93], [3.91, 6.61, 42.92], [2.05, 5.15, 42.83], [3.83, 8.03, 41.01], [5.87, 3.77, 40.92], [1.97, 3.75, 40.91], [0.12, 8.01, 40.82], [1.9, 5.17, 39.0], [3.94, 6.63, 38.9], [0.04, 6.61, 38.9], [5.97, 5.15, 38.81], [7.74, 8.04, 36.99], [1.98, 3.69, 36.98], [5.88, 3.69, 36.95], [4.02, 8.07, 36.85], [5.79, 5.17, 35.12], [0.03, 6.62, 34.9], [3.94, 6.62, 34.99], [2.08, 5.19, 34.96], [3.82, 7.73, 33.0], [5.83, 3.56, 33.27], [2.04, 3.54, 33.39], [0.13, 7.94, 32.82], [3.81, 13.69, 49.25], [5.88, 9.1, 48.52], [1.92, 14.76, 48.5], [0.09, 13.48, 49.06], [1.87, 10.86, 47.03], [3.89, 12.35, 47.06], [0.01, 12.32, 47.0], [5.93, 10.9, 46.8], [7.72, 13.73, 45.05], [1.97, 9.47, 44.91], [5.85, 9.45, 44.9], [3.99, 13.7, 44.87], [5.77, 10.89, 43.02], [0.02, 12.35, 42.93], [3.91, 12.33, 42.92], [2.05, 10.87, 42.83], [3.83, 13.75, 41.01], [5.87, 9.49, 40.92], [1.97, 9.47, 40.91], [0.12, 13.74, 40.82], [1.9, 10.89, 39.0], [3.94, 12.35, 38.9], [0.04, 12.33, 38.9], [5.97, 10.87, 38.81], [7.74, 13.72, 36.93], [1.98, 9.53, 36.86], [5.89, 9.5, 36.87], [4.02, 13.74, 36.76], [5.79, 10.89, 34.93], [0.05, 12.33, 34.77], [3.95, 12.36, 34.79], [2.1, 10.89, 34.72], [3.88, 13.59, 32.75], [5.8, 9.25, 33.01], [2.05, 9.25, 32.98], [0.18, 13.77, 32.65]], "largest_force_eV_per_A": 0.06}, "notes_on_the_results": {"warnings": ["The joined cell has rearranged, moving an atom of Ag in Ag₅SbS₄ by 2.6 Å, and another search could end elsewhere.", "The crystals have begun to react or mix, and the values include that. These atoms have lost at least half of their shortest bonds to their own crystal, and are bonded to the other: 1 Ag of Ag₅SbS₄ (from S to P)."]}, "run_times": ["structure search with the learned potential PET-MAD and D3 (268 atoms): 877 s on 16 vCPUs (AMD EPYC).", "r²SCAN+rVV10 potentials and edges of a bulk crystal in our DFT code, 2 runs (4 to 20 atoms): 5 to 12 s each on 16 vCPUs (AMD EPYC).", "HSE06 band edges of a bulk crystal in our DFT code (20 atoms): 11 s on 60 vCPUs (AMD EPYC).", "HSE06 band edges of a bulk crystal in our DFT code (4 atoms): 7 s on 16 vCPUs (AMD EPYC).", "r²SCAN+rVV10 relaxation of a slab in our DFT code, 3 runs (108 to 268 atoms): 92 to 956 s each on 16 vCPUs (AMD EPYC, Intel Xeon).", "r²SCAN+rVV10 single point of a slab in our DFT code (268 atoms): 588 s on 60 vCPUs (AMD EPYC).", "r²SCAN+rVV10 single point of a slab in our DFT code, 2 runs (108 to 160 atoms): 54 to 446 s each on 16 vCPUs (AMD EPYC)."]}